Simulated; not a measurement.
{"title": "Te (adatom) + Si (top layer) → Te (top layer) + Si (adatom), on Si(001)-2×1, strained by −3.0% in its plane", "sort": "incorporation of an adatom", "process": "epitaxy on Si from the vapour, or its doping, pretreatment or contamination", "equation": "Te (adatom) + Si (top layer) → Te (top layer) + Si (adatom)", "surface": "Si(001)-2×1, strained by −3.0% in its plane: rows of dimers, eight to a cell. It is clean.", "series": [{"series": "incorporation of an adatom, as the dopant changes (crystal: Si; face: (001)-2×1; cover: none; strain: strained by −3.0% in its plane)", "what_changes": "the dopant", "here": "Te"}, {"series": "incorporation of an adatom, as the strain changes (dopant: Te; crystal: Si; face: (001)-2×1; cover: none)", "what_changes": "the strain", "here": "strained by −3.0% in its plane"}], "method": {"slab": "The slab has 7 atomic layers, and was built, before its strain, at the bulk's r²SCAN+rVV10 lattice constants. Its lowest two layers are held, as is the underside's ending of H. The top's reconstruction and cover were chosen, and weren't tested against others. For this record DFT relaxed all but the 64 held atoms of the slab's 145 (Si₁₁₂H₃₂Te), in a periodic cell of 14.91 by 14.91 Å at 90° (2.22 nm²) that is 25 Å high.", "dft": "Plane-wave PAW DFT in our DFT code, with a cutoff of 510 eV (around which the plane waves fade out), the single k-point (0.25, 0.25), Gaussian smearing of 0.02 eV and a dipole correction. Structures were converged on r²SCAN+rVV10's own forces, to 0.03 eV/Å unless a doubt says otherwise, by our optimiser, in which a learned potential only chooses the next point. Each energy is then a single point with a search for lower electronic states, magnetic ones included. The values in HSE06-D3(BJ), rev-vdW-DF2 and RPBE are such single points on r²SCAN+rVV10's structures, and not those methods' own minima or saddles. RPBE has no dispersion term, so can put a state that dispersion binds, as it does a large adsorbed molecule, far too high.", "search": "Where a state's sites or forms were searched, that was done with the potential PET-MAD (PET-MAD-S 1.6, learned from r²SCAN without spin), with D3(BJ) added. DFT relaxed the lowest few, and its lowest is given, passing over any that were seen to have split or swapped atoms. A lower form may exist."}, "known_errors": ["This sort of energy hasn't been checked against measurements.", "On our structures, mostly of non-metals, VASP's single points repeated 133 of r²SCAN+rVV10's barriers to 0.008 eV on average (1% of their mean size), and 159 reaction energies to 0.012 eV (1%). A finer k-mesh moved such values by under 0.01 eV on average (under 1%), and by 0.17 eV at most.", "Energies are electronic ones, extrapolated to no smearing, with no zero-point, thermal or entropy terms and no spin–orbit coupling. They hold for this slab and coverage, and the slab's size wasn't varied for this case."], "values": [{"quantity": "incorporation energy", "definition": "The change in energy as an adatom of Te and one Si atom of the top layer swap roles, which is negative where that is favoured. Each adatom is in the lowest place that was found near the site, other than those in which it enters the lattice, which can be lower. No path between the two was calculated.", "eV": {"r²SCAN+rVV10": 0.26, "HSE06-D3(BJ)": 0.19, "rev-vdW-DF2": 0.16, "RPBE": 0.33}, "agreement": "The slab's 3 methods with dispersion agree on the sign, and span 0.10 eV, or 38% of r²SCAN+rVV10's value. RPBE, without dispersion, has the same sign as r²SCAN+rVV10."}], "notes": ["HSE06-D3(BJ)'s values are less sure, since the program warned of the state “Te as an adatom” and the state “Te in the top layer, and the Si atom that it displaced as an adatom nearby” (dispersion reference change)."], "states": {"about": "All of these are r²SCAN+rVV10's, unless a key names another method. An atom's number is its place in the cell, and a bonded neighbour is any atom within about 1.3 times the sum of the covalent radii, which at a saddle can be a mere contact. Bader's charges are left out where their basins were doubtful, and on a slab with covalent bonds between like atoms, where their signs can mislead. Löwdin's are on another scale, and are too positive by the electrons that their orbitals miss, as their mean shows. A slab's gap and edges are those of the whole thin slab at its k-points, surface states and underside included, so they aren't the material's own. Those points omit Γ, so they can overstate even the slab's gap, and serve only to compare states. The dipole is the whole cell's, and is positive where its positive end is on top.", "each": [{"state": "Te as an adatom", "formula": "Si₁₁₂H₃₂Te", "forms_relaxed_by_dft": 7, "bonded_neighbours_Å": {"Te145": "Si12 2.50, Si11 2.54", "Si11": "Si27 2.32, Si23 2.32, Si12 2.34, Te145 2.54"}, "loewdin_charges_e": {"Te145": 0.01, "Si11": 0.1, "mean of all atoms": 0.04}, "gap_eV": {"r²SCAN+rVV10": 0.9, "HSE06-D3(BJ)": 1.3}, "band_edges_from_the_vacuum_eV": {"r²SCAN+rVV10": {"highest_filled": -5.41, "lowest_empty": -4.51}, "HSE06-D3(BJ)": {"highest_filled": -5.6, "lowest_empty": -4.3}}, "dipole_e_Å": -0.22, "positions_Å": "Si11 8.07 7.46 15.03; Si12 10.41 7.46 15.07; Si23 7.54 5.45 13.98; Si27 7.54 9.46 13.98; Te145 9.24 7.46 17.29"}, {"state": "Te in the top layer, and the Si atom that it displaced as an adatom nearby", "formula": "Si₁₁₂H₃₂Te", "forms_relaxed_by_dft": 8, "bonded_neighbours_Å": {"Si145": "Si12 2.33, Si8 2.35, Si24 2.41", "Te11": "Si27 2.58, Si23 2.60, Si12 2.68"}, "loewdin_charges_e": {"Si145": 0.01, "Te11": 0.23, "mean of all atoms": 0.04}, "gap_eV": {"r²SCAN+rVV10": 0.84, "HSE06-D3(BJ)": 1.23}, "band_edges_from_the_vacuum_eV": {"r²SCAN+rVV10": {"highest_filled": -5.33, "lowest_empty": -4.49}, "HSE06-D3(BJ)": {"highest_filled": -5.5, "lowest_empty": -4.27}}, "dipole_e_Å": -0.25, "positions_Å": "Si8 10.27 3.86 15.19; Te11 7.86 7.45 15.45; Si12 10.52 7.31 15.28; Si23 7.51 5.38 13.92; Si24 11.15 5.60 13.74; Si27 7.55 9.50 13.91; Si145 11.72 5.47 16.07"}]}, "run_times": ["relaxations with the learned potential PET-MAD and D3(BJ), 2 runs (145 atoms): 112 to 979 s each on 8 vCPUs (AMD EPYC, Intel Xeon).", "r²SCAN+rVV10 relaxation in our DFT code, with the learned potential PET-MAD choosing the steps, 15 runs (145 atoms): 65 to 316 s each on 16 vCPUs (AMD EPYC, Intel Xeon).", "r²SCAN+rVV10 single point in our DFT code, with a search for lower electronic states, 15 runs (145 atoms): 124 to 331 s each on 16 vCPUs (AMD EPYC, Intel Xeon, Intel Xeon 6975P-C).", "rev-vdW-DF2 single point in our DFT code, with a search for lower electronic states, 2 runs (145 atoms): 57 to 59 s each on 16 vCPUs (AMD EPYC).", "RPBE single point in our DFT code, with a search for lower electronic states, 2 runs (145 atoms): 73 to 139 s each on 16 vCPUs (Intel Xeon).", "HSE06-D3(BJ) single point in our DFT code, with a search for lower electronic states, 2 runs (145 atoms): 20 to 32 s each on one H100."]}